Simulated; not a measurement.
{"material": "Fm-3m NiSi₂(111) on Fm-3m Xe(111)", "family": "metals on semiconductors and insulators", "design": {"substrate": "Xe", "film": "NiSi2", "fit": 1}, "method": "One abrupt interface between two stoichiometric slabs in vacuum, at 0 K, with the film strained to the substrate. Indices are on the axes of each space group's standard setting. Each crystal was relaxed beforehand in r²SCAN+rVV10 in VASP. The learned potential PET-MAD ranked its faces and endings, and with D3 chose the arrangement, and but for magnetic metals and some other magnets set the film's thinning and inner displacements and each slab's far face, which DFT holds as they are. r²SCAN+rVV10 in our DFT code (PAW, 480 eV, dipole correction) relaxed up to 6 Å on each side of the interface, and the same atoms of each slab alone, for up to three pairs of endings. The values are those of the pair with the highest work of separation less the cost of its two cuts, which is the potential's less what the bare slabs gain in DFT. Band edges are those of the unstrained bulk crystals in HSE06, plus any spin–orbit shift from r²SCAN in VASP, lined up by the atoms' potentials in each slab's middle, and followed to the interface along any field there.", "check_against_measurements": {"summary": "The barriers were compared with published measurements on 249 pairs, whatever face was measured and with a pair's two barriers related by its measured gap, and were 0.45 eV off for electrons and 0.53 for holes (root mean square), with the largest misses on wide gaps. Their differences between two substrates under one metal beat predicting none, though for electrons only narrowly without the gaps of over 5 eV, but those between two metals on one substrate didn't: they were 0.44 eV off against 0.38, though 70% of those measured at 0.2 eV or more had the right sign. The works were compared with those of 62 pairs, mostly from liquid drops on ceramics or glass and then raised by 28% (the median by which the solid metals' calculated surface energies exceed their liquids' measured surface tensions), and were 0.76 J/m² too high on average, most of all on nitrides, SiC and diamond, and their differences were worse than predicting none (1.04 against 0.54 J/m²). The dipole is unchecked. Where two metals' barriers were calculated to differ by 0.65 eV or more, the measured difference was typically a third of that, so a ranking of metals is the calculation's, and may not hold in real contacts. The 25 electron barriers that were calculated at 0.6 eV or less, with 1.5 eV or more for holes, were 0.5 eV too low on average. About a fifth of the library was added after this comparison: most of its magnets, ordered alloys and semimetals, every crystal of over 24 atoms, and those with Pr, Nd or a noble gas. Eleven electron barriers with those metals, seven of them Cr's, were then 0.77 eV off, or 0.43 without Cr on BN, which was 2.2 eV too low. Three more were stopped unfinished.", "properties": {"electron barrier": {"bar": "missed, with an error in a change of substrate of 0.63 eV, against a bar of 0.40 and 1.31 for predicting no change", "least_change_taken_as_resolved": "0.65 eV"}, "hole barrier": {"bar": "missed, with an error in a change of substrate of 0.80 eV, against a bar of 0.40 and 1.71 for predicting no change", "least_change_taken_as_resolved": "0.8 eV"}}, "failed": {"a barrier's change between two metals on one substrate": "an error of 0.44 eV, against a bar of 0.40 and 0.38 for predicting no change", "work of separation": "an error in a change of 1.04 J/m², against a bar of 0.45 and 0.54 for predicting no change"}}, "known_limit": "Against measurements of liquid metals on crystals with a gap, this method's works of separation did worse than predicting no change. They are those of ideal, clean faces, and can be many times the measured ones, above all on diamond, SiC and nitrides. Our DFT code often warns that a k-mesh, which is shifted off Γ, lacks the crystal's symmetry. For 107 bulk crystals with that warning, the HSE06 gaps were within 0.1 eV of VASP's. Its effect on the slabs is untested.", "warnings": ["Nothing tests how far the two crystals would react in time, or whether this interface could be grown. Other faces, endings or oxygen contents can give very different values."], "substrate": {"formula": "Xe", "space_group": "Fm-3m", "lattice_lengths_A": [6.121, 6.121, 6.121], "face": "(111)", "cells_in_the_ending": 1, "outer_planes_before_relaxing": "Xe, Xe at 3.5 Å", "hse06_gap_eV": 6.97, "r2scan_rvv10_gap_without_spin_orbit_coupling_eV": 6.83, "spin_orbit_coupling_included": true, "bare_ionisation_energy_eV": 7.96, "bare_electron_affinity_eV": 0.99}, "film": {"formula": "NiSi2", "space_group": "Fm-3m", "lattice_lengths_A": [5.375, 5.375, 5.375], "face": "(111)", "cells_in_the_ending": 1, "outer_planes_before_relaxing": "Si, Ni at 0.8 Å, Si at 1.6 Å", "on_the_relaxed_bare_face": "each element's outermost atom lies at a depth of 0.0 Å for Si and 0.7 Å for Ni", "note": "The lattice lengths are the unstrained crystal's, and the bare levels the strained film's.", "bare_work_function_eV": 4.57}, "fit": "4 cells of NiSi₂(111) on 3 of Xe(111), with [1-10] along [1-21], in 48.7 Å² and 66 atoms; the film is strained by −1.4% and −1.4% in the plane and +1.2% along its normal", "values": {"electron_barrier_eV": 3.36, "hole_barrier_eV": 3.61, "work_of_separation_J_per_m2": 0.18, "shortest_distance_across_A": 3.82, "interface_dipole_eV": 0.22}, "standard_errors": {}, "definitions": {"electron_barrier_eV": "The substrate's conduction edge less the Fermi level.", "hole_barrier_eV": "The Fermi level less the substrate's valence edge.", "work_of_separation_J_per_m2": "The energy to part the interface into two relaxed slabs, with the film still strained.", "shortest_distance_across_A": "The shortest distance between an atom of the substrate and one of the film.", "interface_dipole_eV": "How far joining raises the film's levels against the substrate's, from where a common vacuum level puts them."}, "search": ["the learned potential PET-MAD, with D3's dispersion, relaxed 32 placings, and has a work of separation of 0.14 J/m² for this one", "NiSi₂ ends, before relaxing and in one cell of its face, in Si, Ni at 0.8 Å, Si at 1.6 Å"], "other_endings": [], "bonding": "shortest distance across 3.82 Å (Si–Xe, the film's atom first); contacts within 1.17 times their covalent radii and 0.7 Å of both atoms' shortest: none", "structure": {"cell_A": [[0.0, 7.497, 0.0], [-6.492, -3.748, 0.0], [0.0, 0.0, 46.08]], "symbols": "Xe Xe Xe Xe Xe Xe Xe Xe Xe Xe Xe Xe Xe Xe Xe Xe Xe Xe Si Ni Si Si Ni Si Si Ni Si Si Ni Si Si Ni Si Si Ni Si Si Ni Si Si Ni Si Si Ni Si Si Ni Si Si Ni Si Si Ni Si Si Ni Si Si Ni Si Si Ni Si Si Ni Si", "substrate_atoms": 18, "positions_from_the_learned_potential_A": [[-2.17, 1.24, 6.79], [-4.34, 2.5, 10.4], [-6.49, 3.75, 14.01], [-2.16, 1.25, 17.55], [-4.3, 2.46, 21.1], [-4.29, -0.04, 24.8], [-4.34, 4.99, 6.79], [-0.01, 2.5, 10.4], [-2.16, 3.75, 14.01], [-4.33, -2.5, 17.55], [-6.47, -1.25, 21.1], [-6.46, 3.72, 24.58], [-0.01, 4.99, 6.79], [-2.18, -1.25, 10.4], [-4.33, 0.0, 14.01], [-6.49, 1.25, 17.55], [-2.16, 6.22, 21.11], [-2.12, 3.71, 24.7], [-1.15, 1.53, 39.29], [-2.23, -0.35, 38.51], [-0.07, 7.15, 37.77], [-2.23, -0.35, 36.22], [-0.07, 7.15, 35.4], [-1.15, 1.52, 34.62], [-0.07, 7.15, 33.09], [-1.16, 1.53, 32.31], [-2.24, -0.35, 31.5], [-1.16, 1.53, 29.95], [-2.24, -0.34, 29.2], [-0.08, 7.15, 28.45], [-1.15, 5.27, 39.29], [-2.23, 3.4, 38.51], [-0.07, 3.4, 37.77], [-2.23, 3.4, 36.22], [-0.07, 3.4, 35.4], [-1.15, 5.27, 34.62], [-0.07, 3.4, 33.09], [-1.16, 5.28, 32.31], [-2.24, 3.4, 31.5], [-1.16, 5.28, 29.95], [-2.24, 3.41, 29.21], [-0.08, 3.41, 28.43], [-4.4, -0.35, 39.29], [-5.48, -2.22, 38.51], [-3.32, 5.27, 37.77], [-5.48, -2.22, 36.22], [-3.32, 5.27, 35.4], [-4.4, -0.35, 34.62], [-3.32, 5.27, 33.09], [-4.4, -0.35, 32.31], [-5.48, -2.22, 31.5], [-4.4, -0.34, 29.94], [-5.49, -2.22, 29.2], [-3.32, 5.28, 28.43], [-4.4, 3.4, 39.29], [-5.48, 1.52, 38.51], [-3.32, 1.52, 37.77], [-5.48, 1.53, 36.22], [-3.32, 1.52, 35.4], [-4.4, 3.4, 34.62], [-3.32, 1.53, 33.08], [-4.4, 3.4, 32.31], [-5.48, 1.53, 31.5], [-4.4, 3.4, 29.95], [-5.49, 1.53, 29.2], [-3.32, 1.54, 28.43]], "relaxed_positions_A": [[-2.17, 1.24, 6.79], [-4.34, 2.5, 10.4], [-6.49, 3.75, 14.01], [-2.16, 1.25, 17.55], [-4.31, 2.46, 21.14], [-4.31, -0.06, 24.83], [-4.34, 4.99, 6.79], [-0.01, 2.5, 10.4], [-2.16, 3.75, 14.01], [-4.33, -2.5, 17.55], [-6.48, -1.26, 21.13], [-6.47, 3.72, 24.66], [-0.01, 4.99, 6.79], [-2.18, -1.25, 10.4], [-4.33, 0.0, 14.01], [-6.49, 1.25, 17.55], [-2.16, 6.23, 21.14], [-2.13, 3.71, 24.72], [-1.16, 1.52, 39.27], [-2.25, -0.35, 38.49], [-0.08, 7.14, 37.75], [-2.25, -0.35, 36.2], [-0.08, 7.14, 35.38], [-1.16, 1.52, 34.61], [-0.08, 7.15, 33.07], [-1.16, 1.53, 32.28], [-2.25, -0.35, 31.47], [-1.16, 1.53, 29.91], [-2.24, -0.34, 29.19], [-0.08, 7.15, 28.47], [-1.16, 5.27, 39.27], [-2.25, 3.4, 38.49], [-0.08, 3.4, 37.75], [-2.25, 3.4, 36.2], [-0.08, 3.4, 35.38], [-1.16, 5.27, 34.61], [-0.08, 3.4, 33.07], [-1.16, 5.27, 32.28], [-2.25, 3.4, 31.47], [-1.16, 5.28, 29.91], [-2.24, 3.41, 29.19], [-0.08, 3.41, 28.45], [-4.41, -0.35, 39.27], [-5.49, -2.23, 38.49], [-3.33, 5.27, 37.75], [-5.49, -2.23, 36.2], [-3.33, 5.27, 35.38], [-4.41, -0.35, 34.61], [-3.33, 5.28, 33.07], [-4.41, -0.35, 32.27], [-5.49, -2.22, 31.47], [-4.41, -0.34, 29.9], [-5.49, -2.22, 29.19], [-3.33, 5.28, 28.45], [-4.41, 3.4, 39.27], [-5.49, 1.52, 38.49], [-3.33, 1.52, 37.75], [-5.49, 1.52, 36.2], [-3.33, 1.52, 35.38], [-4.41, 3.4, 34.61], [-3.33, 1.53, 33.07], [-4.41, 3.4, 32.28], [-5.49, 1.53, 31.47], [-4.4, 3.41, 29.91], [-5.49, 1.53, 29.19], [-3.32, 1.53, 28.45]], "largest_force_eV_per_A": 0.017}, "run_times": ["structure search with the learned potential PET-MAD and D3 (66 atoms): 101 s on 16 vCPUs (Intel Xeon).", "r²SCAN+rVV10 potentials and edges of a bulk crystal in our DFT code (1 atoms): 4 s on 16 vCPUs (AMD EPYC).", "HSE06 band edges of a bulk crystal in our DFT code (1 atoms): 6 s on 16 vCPUs (AMD EPYC).", "r²SCAN+rVV10 relaxation of a slab in our DFT code, 3 runs (18 to 66 atoms): 19 to 248 s each on 16 vCPUs (AMD EPYC, Intel Xeon).", "r²SCAN+rVV10 single point of a slab in our DFT code, 3 runs (18 to 66 atoms): 29 to 115 s each on 16 vCPUs (AMD EPYC)."]}